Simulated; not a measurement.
{"series": "Ta at the Σ9 (114)[1-10] symmetric tilt boundary of bcc metals", "what_changes": "the host", "about": "These values are gathered from the members' own records, and the series may have further members that aren't given here. A pair of members is compared in the methods that have both. The methods disagree on it if two put it in opposite orders, each by more than any stated margin, and it's otherwise too close to tell if one is within that margin. Signs are counted likewise. A percentage is null where the mean size is within the margin. Agreement between methods doesn't show that they're right.", "quantities": [{"quantity": "segregation energy, in eV: the guest's lowest form at the boundary less its lowest in the bulk, so negative where it's bound", "methods_and_checks": ["r²SCAN relaxations, from a learned potential's search, with the other methods as single points on those structures, scaled to their own lattices. They're at 0 K, with one guest in a small periodic cell. In our tests on 14 cases in metals, twice the area moved the lowest segregation energy by 0.04 eV on average (6% of the mean size, and at most 0.20 eV), and the change in the work of separation by 0.05 eV on average (5% of the mean size, and at most 0.39 eV). Harder searches on other potentials found a form over 0.05 eV lower, in the bulk or at the boundary, in none of 40 random cases, and on the faces in 1 of 40. This sort missed its lab check, of segregation energies in metals. Differences between guests' enthalpies in one metal were off by 0.43 eV, or 139% of their measured size. The median of three of our higher-energy boundaries stood for a polycrystal. Ours is the lowest site's energy at 0 K, while a measurement is made hot, and averages over many sites."], "members": [{"member": "Mo", "r²SCAN": -0.4, "PBEsol": -0.41, "RPBE": -0.39}, {"member": "W", "r²SCAN": -0.67, "PBEsol": -0.62, "RPBE": -0.62}], "agreement": {"margin": 0.05, "all methods": {"on_each_member's_sign": {"agree": 2, "disagree": 0}, "on_each_pair's_order": {"agree": 1, "disagree": 0}}, "PBEsol against r²SCAN": {"on_each_member's_sign": {"agree": 2, "disagree": 0}, "on_each_pair's_order": {"agree": 1, "disagree": 0}, "mean_difference": 0.02, "mean_absolute_difference_as_percent_of_the_mean_size": 5.6, "mean_absolute_difference_in_changes_between_members_as_percent_of_their_mean_size": 22.2}, "RPBE against r²SCAN": {"on_each_member's_sign": {"agree": 2, "disagree": 0}, "on_each_pair's_order": {"agree": 1, "disagree": 0}, "mean_difference": 0.03, "mean_absolute_difference_as_percent_of_the_mean_size": 5.6, "mean_absolute_difference_in_changes_between_members_as_percent_of_their_mean_size": 14.8}}}, {"quantity": "change in the ideal work of separation, in eV for each guest, when the boundary is parted into two free faces, with the guest in its lowest form on or just under either face", "methods_and_checks": ["r²SCAN relaxations, from a learned potential's search, with the other methods as single points on those structures, scaled to their own lattices. They're at 0 K, with one guest in a small periodic cell. In our tests on 14 cases in metals, twice the area moved the lowest segregation energy by 0.04 eV on average (6% of the mean size, and at most 0.20 eV), and the change in the work of separation by 0.05 eV on average (5% of the mean size, and at most 0.39 eV). Harder searches on other potentials found a form over 0.05 eV lower, in the bulk or at the boundary, in none of 40 random cases, and on the faces in 1 of 40. This sort passed its lab check, of the sign of a guest's effect on cohesion in metals. Most of those measurements are loose, and the size of the change is unchecked."], "members": [{"member": "Mo", "r²SCAN": 0.45, "PBEsol": 0.45, "RPBE": 0.44}, {"member": "W", "r²SCAN": 0.42, "PBEsol": 0.37, "RPBE": 0.4}], "agreement": {"margin": 0.05, "all methods": {"on_each_member's_sign": {"agree": 2, "disagree": 0}, "on_each_pair's_order": {"agree": 0, "disagree": 0, "too_close_to_tell": 1}}, "PBEsol against r²SCAN": {"on_each_member's_sign": {"agree": 2, "disagree": 0}, "on_each_pair's_order": {"agree": 0, "disagree": 0, "too_close_to_tell": 1}, "mean_difference": -0.025, "mean_absolute_difference_as_percent_of_the_mean_size": 5.7, "mean_absolute_difference_in_changes_between_members_as_percent_of_their_mean_size": null}, "RPBE against r²SCAN": {"on_each_member's_sign": {"agree": 2, "disagree": 0}, "on_each_pair's_order": {"agree": 0, "disagree": 0, "too_close_to_tell": 1}, "mean_difference": -0.015, "mean_absolute_difference_as_percent_of_the_mean_size": 3.4, "mean_absolute_difference_in_changes_between_members_as_percent_of_their_mean_size": null}}}]}